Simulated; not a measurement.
{"formula": "HfNb3(PO4)6", "space_group": "R3", "property": "phonon spectrum", "method": {"name": "harmonic phonons by finite displacements in r²SCAN", "program": "Our DFT code for the forces and phonopy 4.13 for the interpolation, with our own scripts for the force constants and sums", "known_error": "In our tests of r²SCAN, 11 of 136 crystals with a measured structure had an imaginary mode, and in 7 crystals whose lowest mode was at 20i to 73i cm⁻¹, VASP's lay within 9 cm⁻¹ of it."}, "notes": ["The force constants are from frozen waves at 4 distinct wavevectors, on a superlattice that is at least 17 Å across.", "The zone's boundary is listed only where a wave doubles the cell.", "The dispersion's lines are in the reciprocal axes of the conventional cell, and run from Γ up to the wave that doubles the primitive cell. A point with * is interpolated, which is least sure for the lowest branches, and can make a real mode imaginary. Without the LO–TO splitting, its longitudinal modes may be too low at ζ = 0, and any interpolated point is less sure. Only the lowest and the highest modes are listed, and … stands for the rest.", "A negative frequency is an imaginary one.", "Wavevectors q are in the reciprocal axes of the conventional cell.", "The values leave out spin–orbit coupling.", "The remaining notes are on the crystal's structure and ground state.", "r²SCAN can choose the wrong magnetic order, or give one to a crystal that really has none."], "caution": "Some of these results are doubtful; see the notes after them.", "values": {"has_imaginary_modes": true, "most_imaginary_frequency_cm-1": -166, "most_imaginary_at": "q = (1/2, 0, 1/2)", "highest_frequency_cm-1": 1258, "optical_frequencies_at_gamma_cm-1": [-153, -153, 61, 61, 70, 112, 115, 115, 129, 130, 130, 139, 139, 140, 151, 158, 158, 163, 173, 174, 174, 204, 204, 204, 214, 214, 235, 240, 244, 244, 263, 270, 270, 283, 283, 290, 298, 298, 301, 312, 312, 321, 334, 344, 344, 369, 369, 405, 405, 409, 410, 410, 419, 432, 432, 433, 435, 546, 546, 557, 558, 558, 567, 575, 575, 581, 593, 593, 593, 618, 618, 625, 654, 654, 661, 903, 903, 937, 943, 943, 945, 945, 955, 995, 1001, 1001, 1032, 1050, 1050, 1060, 1060, 1064, 1088, 1088, 1093, 1103, 1103, 1115, 1258], "frequencies_at_zone_boundary_cm-1": {"q = (1/2, 0, 1/2)": [-166, -144, 39, 45, 67, 74, 79, 86, 93, 99, 108, 117, 122, 127, 141, 147, 155, 159, 161, 165, 177, 181, 190, 192, 193, 205, 217, 220, 226, 228, 233, 243, 250, 252, 258, 262, 269, 271, 284, 293, 294, 308, 312, 313, 320, 333, 338, 351, 372, 380, 396, 398, 406, 409, 414, 419, 426, 428, 433, 438, 548, 551, 561, 562, 568, 570, 572, 578, 579, 583, 588, 593, 627, 630, 636, 641, 652, 657, 897, 905, 939, 942, 944, 950, 954, 959, 988, 997, 1002, 1019, 1047, 1051, 1061, 1066, 1068, 1087, 1090, 1092, 1098, 1105, 1106, 1255], "q = (0, 1/2, 1)": [-142, -113, 65, 72, 73, 78, 82, 85, 87, 97, 102, 106, 112, 115, 119, 125, 128, 146, 152, 160, 167, 180, 189, 198, 200, 212, 214, 221, 229, 237, 240, 251, 253, 262, 267, 271, 276, 281, 283, 298, 306, 308, 313, 315, 320, 331, 337, 349, 374, 380, 384, 395, 404, 411, 415, 423, 424, 429, 432, 438, 548, 556, 559, 563, 565, 570, 572, 575, 578, 583, 587, 590, 625, 628, 639, 643, 648, 655, 903, 904, 939, 941, 946, 950, 951, 963, 991, 998, 1005, 1010, 1052, 1055, 1064, 1065, 1066, 1086, 1090, 1096, 1097, 1098, 1108, 1255], "q = (0, 0, 3/2)": [-134, -134, 60, 68, 80, 80, 85, 85, 103, 103, 113, 126, 126, 126, 138, 144, 144, 154, 156, 156, 175, 181, 192, 192, 207, 209, 209, 214, 223, 223, 245, 245, 258, 258, 258, 265, 279, 279, 290, 292, 298, 298, 305, 313, 313, 331, 331, 360, 375, 375, 393, 393, 414, 416, 416, 418, 426, 426, 430, 434, 557, 557, 559, 562, 562, 565, 577, 577, 581, 581, 582, 591, 634, 634, 639, 643, 643, 650, 908, 908, 940, 940, 945, 948, 948, 966, 990, 1002, 1002, 1036, 1050, 1050, 1060, 1060, 1071, 1089, 1089, 1093, 1103, 1103, 1106, 1257]}, "dispersion_cm-1": {"(ζ, 0, 0)": {"ζ = 0": [-153, -153, 0, 0, 0, 61, 61, 70, 112, 115, 115, 129, 130, 130, 139, 139, 140, 151, 158, 158, 163, 173, 174, 174, "…", 1088, 1088, 1093, 1103, 1103, 1115, 1258], "ζ = 3/8*": [-156, -149, 50, 60, 63, 69, 74, 87, 94, 102, 111, 115, 119, 123, 131, "…", 1093, 1100, 1104, 1108, 1256], "ζ = 3/4*": [-147, -126, 47, 61, 67, 74, 80, 86, 94, 105, 110, 114, 120, 127, 135, "…", 1094, 1098, 1104, 1108, 1256], "ζ = 3/2": [-142, -113, 65, 72, 73, 78, 82, 85, 87, 97, 102, 106, 112, 115, 119, "…", 1096, 1097, 1098, 1108, 1255]}, "(ζ, ζ, 0)": {"ζ = 0": [-153, -153, 0, 0, 0, 61, 61, 70, 112, 115, 115, 129, 130, 130, 139, 139, 140, 151, 158, 158, 163, 173, 174, 174, "…", 1088, 1088, 1093, 1103, 1103, 1115, 1258], "ζ = 5/24*": [-156, -149, 42, 58, 63, 71, 82, 84, 91, 98, 108, 116, 122, 128, 132, "…", 1093, 1101, 1102, 1108, 1256], "ζ = 1/3*": [-152, -135, 49, 52, 65, 72, 79, 82, 88, 94, 102, 113, 118, 125, 135, "…", 1093, 1098, 1101, 1107, 1255], "ζ = 1/2": [-142, -113, 65, 72, 73, 78, 82, 85, 87, 97, 102, 106, 112, 115, 119, "…", 1096, 1097, 1098, 1108, 1255]}, "(0, 0, ζ)": {"ζ = 0": [-153, -153, 0, 0, 0, 61, 61, 70, 112, 115, 115, 129, 130, 130, 139, 139, 140, 151, 158, 158, 163, 173, 174, 174, "…", 1088, 1088, 1093, 1103, 1103, 1115, 1258], "ζ = 1/8*": [-153, -152, -9, 8, 13, 62, 62, 70, 112, 114, 116, 128, 128, 132, 139, "…", 1093, 1102, 1103, 1115, 1258], "ζ = 3/4*": [-143, -139, 44, 44, 46, 72, 80, 82, 105, 107, 113, 122, 123, 131, 135, "…", 1094, 1101, 1104, 1111, 1257], "ζ = 3/2": [-134, -134, 60, 68, 80, 80, 85, 85, 103, 103, 113, 126, 126, 126, 138, 144, 144, 154, 156, 156, 175, 181, "…", 1089, 1089, 1093, 1103, 1103, 1106, 1257]}}, "density_of_states": {"bin_width_cm-1": 100, "percent_of_modes": [7, 15, 15, 11, 8, 12, 6, 0, 0, 9, 11, 2, 1], "percent_imaginary": 2.0}, "mean_frequency_cm-1": null, "zero_point_energy_meV_per_atom": null, "vibrational_entropy_J_per_K_mol_atoms": null, "isochoric_heat_capacity_J_per_K_mol_atoms": null}, "structure": {"cell": {"a": 8.774, "c": 22.265}, "sites": [["Hf", "3a", 0, 0, -0.0001], ["Nb", "3a", 0, 0, 0.2179], ["Nb", "3a", 0, 0, 0.5012], ["Nb", "3a", 0, 0, 0.718], ["P", "9b", 0.0495, 0.3839, 0.776], ["P", "9b", 0.0546, 0.6725, 0.2767], ["O", "9b", 0.0097, 0.8231, 0.5539], ["O", "9b", 0.0253, 0.8305, 0.2674], ["O", "9b", 0.0419, 0.207, 0.0549], ["O", "9b", 0.0408, 0.207, 0.7683], ["O", "9b", 0.1555, 0.472, 0.1196], ["O", "9b", 0.161, 0.7059, 0.6165], ["O", "9b", 0.161, 0.4747, 0.8322], ["O", "9b", 0.1688, 0.7092, 0.3323]], "relaxed_in": "r²SCAN", "starting_structure": "a guess, made by putting other elements into another crystal's structure, and relaxing or resizing it with learned potentials"}, "ground_state": {"method": "r²SCAN", "program": "our DFT code", "energy_above_hull_meV_per_atom": 0, "magnetic_order": "ferromagnetic"}, "notes_on_the_results": {"notes": ["With so small a gap the electrons are smeared by 0.15 eV, as a metal's are, which can put some of them across it.", "The band gap in r²SCAN is too small for Born charges, so the LO–TO splitting is left out near Γ, and the top of each band of modes may be too low. So may the highest frequency, and any gap between the bands may be too wide or not be real.", "There are imaginary modes at 4 of the 4 wavevectors that were calculated. The lowest calculated mode is 166i cm⁻¹ at q = (1/2, 0, 1/2). It has 89% of its kinetic energy on O. O moves furthest. So the crystal would distort at 0 K, unless zero-point motion prevents it. Heat can make such a structure stable, which harmonic phonons can't show.", "The sums over the modes don't count as values, since they need every mode to be real. With every imaginary mode, which is 2.0% of all, taken as a real one of the same size, the sums over the zone give a mean frequency of 487 cm⁻¹, a zero-point energy of 90.7 meV per atom, and at 298 K an entropy of 16.8 and a heat capacity of 16.3 J/(K·mol of atoms). The lowest gap in the spectrum runs from 438 to 546 cm⁻¹.", "The forces are those of its calculated ferromagnetic order at 0 K.", "The remaining notes are on the crystal's structure and ground state.", "Without a U, the gap in r²SCAN of a compound with moments on an open d shell can be several times too narrow."]}, "run_times": {"this_property": ["Our DFT code, r²SCAN single point, 307 runs (spin-polarised): from 70 s (34 atoms, 128 k-points) to 11 min (68 atoms, 64 k-points) on 16 vCPUs, summing to 21 h.", "phonopy, phonon spectrum and thermal properties from given force constants (34 atoms): 6 s on 4 vCPUs (AMD EPYC).", "phonopy, phonon density of states from given force constants (34 atoms): 2 s on 4 vCPUs (AMD EPYC).", "phonopy, phonon dispersion from given force constants (34 atoms): 2 s on 4 vCPUs (AMD EPYC).", "Together these used 340 vCPU-hours."]}}